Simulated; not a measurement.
{"material": "P-4m2 Ga₂AsP(112) [zincblende (110)] on F-43m NbRuSb(110)", "family": "junctions of semiconductors and insulators", "design": {"substrate": "NbRuSb", "film": "Ga2AsP", "fit": 1}, "method": "One abrupt interface between two stoichiometric slabs in vacuum, at 0 K, with the film strained to the substrate. Indices are on the axes of each space group's standard setting. Each crystal was relaxed beforehand in r²SCAN+rVV10 in VASP. The learned potential PET-MAD ranked its faces and endings, and with D3 chose the arrangement, and but for magnetic metals and some other magnets set the film's thinning and inner displacements and each slab's far face, which DFT holds as they are. r²SCAN+rVV10 in our DFT code (PAW, 480 eV, dipole correction) relaxed up to 6 Å on each side of the interface, and the same atoms of each slab alone, for up to three pairs of endings. The values are those of the pair with the highest work of separation less the cost of its two cuts, which is the potential's less what the bare slabs gain in DFT. Band edges are those of the unstrained bulk crystals in HSE06, plus any spin–orbit shift from r²SCAN in VASP, lined up by the atoms' potentials in each slab's middle, and followed to the interface along any field there.", "check_against_measurements": {"summary": "The valence offsets were compared with published measurements on 103 pairs, whatever face was measured, and the conduction offsets on 40, many of them derived from measured gaps. They were 0.91 and 0.93 eV off (root mean square). Half of the valence offsets were within 0.38 eV, but 19 missed by over 1 eV, and the worst by 3.9 eV. Sorted afterwards, those with a face that is said to be made neutral by a partly filled plane, or with a warning of a field, did no better than predicting no change, and those with a gap of over 6 eV were about 1.2 eV off. The work and the dipole are unchecked. About a fifth of the library was added after this comparison: most of its magnets, ordered alloys and semimetals, every crystal of over 24 atoms, and those with Pr, Nd or a noble gas.", "properties": {"valence offset": {"bar": "missed, with a mean error in a change of 0.92 eV, against a bar of 0.35 and 1.76 for predicting no change", "least_change_taken_as_resolved": "0.95 eV"}, "conduction offset": {"bar": "missed, with a mean error in a change of 0.70 eV, against a bar of 0.35 and 1.42 for predicting no change", "least_change_taken_as_resolved": "0.95 eV"}}}, "known_limit": "Our DFT code often warns that a k-mesh, which is shifted off Γ, lacks the crystal's symmetry. For 107 bulk crystals with that warning, the HSE06 gaps were within 0.1 eV of VASP's. Its effect on the slabs is untested.", "warnings": ["Ga₂AsP is a small ordered cell, which stands for a crystal whose mixed atoms are usually disordered. Its gap and band edges may differ from a random one's by a few tenths of an eV.", "Nothing tests how far the two crystals would react in time, or whether this interface could be grown. Other faces, endings or oxygen contents can give very different values."], "caution": "Some of these results are doubtful; see the notes after them.", "substrate": {"formula": "NbRuSb", "space_group": "F-43m", "lattice_lengths_A": [6.15, 6.15, 6.15], "face": "(110)", "cells_in_the_ending": 1, "outer_planes_before_relaxing": "NbRuSb, NbRuSb at 2.2 Å", "on_the_relaxed_bare_face": "each element's outermost atom lies at a depth of 0.0 Å for Sb, 0.4 Å for Nb and 0.4 Å for Ru", "hse06_gap_eV": 0.99, "r2scan_rvv10_gap_without_spin_orbit_coupling_eV": 0.56, "spin_orbit_coupling_included": true, "bare_ionisation_energy_eV": 4.67, "bare_electron_affinity_eV": 3.67}, "film": {"formula": "Ga2AsP", "space_group": "P-4m2", "lattice_lengths_A": [3.912, 3.912, 5.561], "face": "(112)", "cells_in_the_ending": 1, "outer_planes_before_relaxing": "Ga₂AsP, Ga₂AsP at 2.0 Å", "on_the_relaxed_bare_face": "each element's outermost atom lies at a depth of 0.0 Å for As, 0.1 Å for P and 0.7 Å for Ga", "note": "The lattice lengths are the unstrained crystal's, and the bare levels the strained film's.", "hse06_gap_eV": 1.76, "r2scan_rvv10_gap_without_spin_orbit_coupling_eV": 1.45, "spin_orbit_coupling_included": true, "bare_ionisation_energy_eV": 5.28, "bare_electron_affinity_eV": 3.53}, "fit": "2 cells of Ga₂AsP(112) on 3 of NbRuSb(110), with [11-1] along [1-1-2], in 80.2 Å² and 195 atoms; the film is strained by −3.7% and −4.0% in the plane and +2.5% along its normal", "values": {"valence_offset_eV": 0.15, "conduction_offset_eV": 0.92, "work_of_separation_J_per_m2": 1.81, "shortest_distance_across_A": 2.48, "interface_dipole_eV": 0.77, "alignment": "staggered (type II), with the lower conduction edge in NbRuSb and the higher valence edge in Ga₂AsP"}, "standard_errors": {}, "definitions": {"valence_offset_eV": "The film's valence edge less the substrate's.", "conduction_offset_eV": "The film's conduction edge less the substrate's.", "work_of_separation_J_per_m2": "The energy to part the interface into two relaxed slabs, with the film still strained.", "shortest_distance_across_A": "The shortest distance between an atom of the substrate and one of the film.", "interface_dipole_eV": "How far joining raises the film's levels against the substrate's, from where a common vacuum level puts them."}, "search": ["the learned potential PET-MAD, with D3's dispersion, relaxed 32 placings, and has a work of separation of 1.85 J/m² for this one", "NbRuSb ends, before relaxing and in one cell of its face, in NbRuSb, NbRuSb at 2.2 Å", "Ga₂AsP ends, before relaxing and in one cell of its face, in Ga₂AsP, Ga₂AsP at 2.0 Å", "Ga₂AsP's indices are on its ordered cell's axes, and its (112) is the (110) face of its parent zincblende"], "other_endings": [], "bonding": "shortest distance across 2.48 Å (Ga–Ru, the film's atom first); contacts within 1.17 times their covalent radii and 0.7 Å of both atoms' shortest: Ga–Ru 2.5 per nm² at 2.48–2.54 Å, As–Ru 2.5 per nm² at 2.49–2.58 Å, P–Ru 1.2 per nm² at 2.49 Å, P–Nb 2.5 per nm² at 2.50–2.54 Å, As–Nb 3.7 per nm² at 2.56–2.74 Å, P–Sb 1.2 per nm² at 2.62 Å, Ga–Sb 3.7 per nm² at 2.79–2.90 Å, Ga–Nb 3.7 per nm² at 2.86–3.11 Å", "structure": {"cell_A": [[4.349, 6.15, 0.0], [-8.697, 6.15, 0.0], [0.0, 0.0, 60.48]], "symbols": "Nb Ru Sb Nb Ru Sb Nb Ru Sb Nb Ru Sb Nb Ru Sb Nb Ru Sb Nb Ru Sb Nb Ru Sb Nb Ru Sb Nb Ru Sb Nb Ru Sb Nb Ru Sb Nb Ru Sb Nb Ru Sb Nb Ru Sb Nb Ru Sb Nb Ru Sb Nb Ru Sb Nb Ru Sb Nb Ru Sb Nb Ru Sb Nb Ru Sb Nb Ru Sb Nb Ru Sb Nb Ru Sb Nb Ru Sb Nb Ru Sb Nb Ru Sb Nb Ru Sb Nb Ru Sb Nb Ru Sb Nb Ru Sb Nb Ru Sb Ga As P Ga Ga As P Ga Ga As P Ga Ga As P Ga Ga As P Ga Ga As P Ga Ga As P Ga Ga As P Ga Ga As P Ga Ga As P Ga Ga As P Ga Ga As P Ga Ga As P Ga Ga As P Ga Ga As P Ga Ga As P Ga Ga As P Ga Ga As P Ga Ga As P Ga Ga As P Ga Ga As P Ga Ga As P Ga Ga As P Ga Ga As P Ga", "substrate_atoms": 99, "positions_from_the_learned_potential_A": [[-0.0, 6.2, 7.33], [-2.17, 7.69, 7.35], [-4.35, 9.34, 7.04], [-2.17, 9.21, 9.29], [-4.35, 4.67, 9.35], [-2.17, 6.14, 9.42], [-4.35, 6.16, 11.56], [-2.18, 7.69, 11.56], [-4.35, 3.08, 11.51], [-2.17, 9.22, 13.7], [-4.35, 10.76, 13.7], [-2.17, 6.15, 13.7], [-4.35, 6.15, 15.88], [-2.17, 7.69, 15.88], [-4.35, 9.22, 15.88], [-2.17, 9.22, 18.05], [-4.35, 10.76, 18.05], [-2.17, 6.15, 18.05], [-4.35, 6.15, 20.23], [-2.17, 7.69, 20.23], [-4.35, 9.22, 20.23], [-2.17, 9.22, 22.4], [-4.35, 10.76, 22.4], [-2.17, 6.15, 22.4], [-4.32, 6.13, 24.57], [-2.17, 7.66, 24.63], [-4.33, 9.19, 24.55], [-2.15, 9.19, 26.8], [-4.34, 10.7, 26.72], [-2.18, 6.18, 26.87], [-4.44, 6.13, 28.94], [-2.08, 7.64, 29.15], [-4.41, 9.18, 28.94], [-4.35, 6.2, 7.33], [-6.52, 7.69, 7.35], [-0.0, 3.19, 7.04], [-6.52, 9.21, 9.29], [-4.35, 10.82, 9.35], [-6.52, 6.14, 9.42], [0.0, 0.01, 11.56], [-6.52, 7.69, 11.56], [-4.35, 9.23, 11.51], [-6.52, 9.22, 13.7], [0.0, 4.61, 13.7], [-6.52, 6.15, 13.7], [0.0, 0.0, 15.88], [-6.52, 7.69, 15.88], [-0.0, 3.07, 15.88], [2.17, 3.07, 18.05], [0.0, 4.61, 18.05], [-6.52, 6.15, 18.05], [0.0, 0.0, 20.23], [-6.52, 7.69, 20.23], [0.0, 3.07, 20.23], [2.17, 3.07, 22.4], [0.0, 4.61, 22.4], [-6.52, 6.15, 22.4], [-4.35, 12.29, 24.54], [-6.53, 7.69, 24.54], [-0.0, 3.08, 24.56], [-6.5, 9.2, 26.68], [-0.01, 4.67, 26.73], [-6.54, 6.09, 26.63], [-4.37, 12.16, 28.86], [-6.56, 7.59, 28.77], [-0.02, 2.96, 28.65], [-0.0, 0.06, 7.33], [-2.17, 1.54, 7.35], [-4.35, 3.19, 7.04], [-2.17, 3.06, 9.29], [0.0, 4.67, 9.35], [2.17, 6.14, 9.42], [0.0, 6.16, 11.56], [-2.18, 1.54, 11.56], [-0.0, 3.08, 11.51], [-2.17, 3.07, 13.7], [-4.35, 4.61, 13.7], [2.17, 6.15, 13.7], [-0.0, 6.15, 15.88], [2.17, 7.69, 15.88], [-4.35, 3.07, 15.88], [-2.17, 3.07, 18.05], [-4.35, 4.61, 18.05], [2.17, 6.15, 18.05], [-0.0, 6.15, 20.23], [2.17, 7.69, 20.23], [0.0, 9.22, 20.23], [-2.17, 3.07, 22.4], [-4.35, 4.61, 22.4], [2.17, 6.15, 22.4], [-0.02, 6.15, 24.57], [-2.17, 1.55, 24.55], [-0.02, 9.21, 24.55], [-2.21, 3.08, 26.67], [-4.35, 4.58, 26.73], [2.19, 6.13, 26.69], [0.12, 6.11, 29.0], [2.14, 7.59, 28.84], [-4.25, 3.07, 28.94], [-0.34, 4.95, 52.73], [-2.41, 4.04, 53.44], [-0.15, 7.15, 53.32], [-2.46, 1.8, 52.69], [-1.06, 7.78, 51.23], [1.05, 3.92, 51.09], [-1.11, 0.86, 51.06], [-3.24, 4.62, 51.18], [-2.17, 1.63, 49.11], [-0.06, 7.02, 49.12], [-2.21, 3.94, 49.13], [-0.0, 4.65, 49.05], [-3.22, 4.68, 47.14], [-1.12, 0.86, 47.1], [1.07, 3.92, 47.1], [-1.09, 7.72, 47.06], [0.03, 4.68, 45.13], [-2.21, 3.93, 45.09], [-0.02, 6.99, 45.09], [-2.18, 1.56, 45.05], [-1.06, 7.74, 43.12], [1.04, 3.92, 43.08], [-1.12, 0.83, 43.08], [-3.27, 4.63, 43.04], [-2.15, 1.59, 41.11], [-0.05, 6.99, 41.07], [-2.21, 3.9, 41.07], [-0.02, 4.62, 41.03], [-3.25, 4.65, 39.1], [-1.14, 0.83, 39.06], [1.05, 3.89, 39.06], [-1.11, 7.69, 39.02], [0.01, 4.65, 37.09], [-2.23, 3.9, 37.05], [-0.05, 6.96, 37.05], [2.15, 7.68, 37.01], [-1.11, 7.78, 35.15], [1.01, 3.95, 34.97], [3.26, 6.9, 35.09], [-3.33, 4.61, 35.05], [2.13, 7.66, 33.22], [-0.17, 7.11, 33.06], [-2.31, 3.8, 33.09], [-0.22, 4.74, 32.99], [-3.9, 4.35, 31.43], [-1.23, 0.96, 31.06], [0.78, 4.34, 30.91], [-1.29, 8.46, 31.36], [-4.69, 8.02, 52.73], [-6.75, 7.12, 53.44], [-4.5, 10.22, 53.32], [-6.81, 4.87, 52.69], [3.29, 4.71, 51.23], [-3.3, 7.0, 51.09], [-5.46, 3.94, 51.06], [-7.59, 7.69, 51.18], [-6.52, 4.7, 49.11], [-4.41, 10.1, 49.12], [-6.56, 7.02, 49.13], [-4.35, 7.72, 49.05], [1.12, 1.61, 47.14], [-5.47, 3.94, 47.1], [-3.28, 7.0, 47.1], [3.26, 4.65, 47.06], [-4.32, 7.75, 45.13], [-6.56, 7.0, 45.09], [-4.37, 10.06, 45.09], [-6.53, 4.64, 45.05], [3.29, 4.67, 43.12], [-3.3, 6.99, 43.08], [-5.47, 3.9, 43.08], [1.08, 1.56, 43.04], [-6.5, 4.66, 41.11], [-4.4, 10.06, 41.07], [-6.56, 6.97, 41.07], [-4.37, 7.7, 41.03], [1.1, 1.58, 39.1], [-5.49, 3.9, 39.06], [-3.3, 6.96, 39.06], [3.24, 4.62, 39.02], [-4.34, 7.72, 37.09], [-6.58, 6.97, 37.05], [-4.39, 10.03, 37.05], [-2.2, 10.76, 37.01], [-5.38, 10.74, 35.03], [-3.33, 6.98, 35.03], [-5.54, 3.93, 35.04], [1.09, 1.56, 35.0], [-6.34, 4.6, 32.84], [-4.32, 10.02, 32.94], [-6.56, 6.98, 33.05], [-4.34, 7.63, 32.92], [1.16, 1.8, 31.11], [-6.56, 5.54, 30.17], [-3.23, 6.61, 31.06], [3.15, 4.63, 31.02]], "relaxed_positions_A": [[0.0, 6.2, 7.33], [-2.17, 7.69, 7.35], [-4.35, 9.34, 7.04], [-2.17, 9.21, 9.29], [-4.35, 4.67, 9.35], [-2.17, 6.14, 9.42], [-4.35, 6.16, 11.56], [-2.18, 7.69, 11.56], [-4.35, 3.08, 11.51], [-2.17, 9.22, 13.7], [-4.35, 10.76, 13.7], [-2.17, 6.15, 13.7], [-4.35, 6.15, 15.88], [-2.17, 7.69, 15.88], [-4.35, 9.22, 15.88], [-2.17, 9.22, 18.05], [-4.35, 10.76, 18.05], [-2.17, 6.15, 18.05], [-4.35, 6.15, 20.23], [-2.17, 7.69, 20.23], [-4.35, 9.22, 20.23], [-2.17, 9.22, 22.4], [-4.35, 10.76, 22.4], [-2.17, 6.15, 22.4], [-4.32, 6.14, 24.58], [-2.18, 7.67, 24.62], [-4.33, 9.21, 24.56], [-2.15, 9.2, 26.85], [-4.35, 10.72, 26.74], [-2.18, 6.18, 26.86], [-4.45, 6.16, 28.94], [-2.06, 7.67, 29.14], [-4.43, 9.2, 28.94], [-4.35, 6.2, 7.33], [-6.52, 7.69, 7.35], [-0.0, 3.19, 7.04], [-6.52, 9.21, 9.29], [-4.35, 10.82, 9.35], [-6.52, 6.14, 9.42], [0.0, 0.01, 11.56], [-6.52, 7.69, 11.56], [-4.35, 9.23, 11.51], [-6.52, 9.22, 13.7], [0.0, 4.61, 13.7], [-6.52, 6.15, 13.7], [0.0, 0.0, 15.88], [-6.52, 7.69, 15.88], [0.0, 3.07, 15.88], [2.17, 3.07, 18.05], [0.0, 4.61, 18.05], [-6.52, 6.15, 18.05], [0.0, 0.0, 20.23], [-6.52, 7.69, 20.23], [0.0, 3.07, 20.23], [2.17, 3.07, 22.4], [0.0, 4.61, 22.4], [-6.52, 6.15, 22.4], [-4.35, 12.29, 24.55], [-6.53, 7.69, 24.55], [-0.0, 3.08, 24.57], [-6.52, 9.21, 26.72], [-0.01, 4.66, 26.73], [-6.53, 6.11, 26.64], [-4.37, 12.2, 28.85], [-6.56, 7.59, 28.78], [0.02, 3.04, 28.78], [0.0, 0.06, 7.33], [-2.17, 1.54, 7.35], [-4.35, 3.19, 7.04], [-2.17, 3.06, 9.29], [0.0, 4.67, 9.35], [2.17, 6.14, 9.42], [0.0, 6.16, 11.56], [-2.18, 1.54, 11.56], [0.0, 3.08, 11.51], [-2.17, 3.07, 13.7], [-4.35, 4.61, 13.7], [2.17, 6.15, 13.7], [0.0, 6.15, 15.88], [2.17, 7.69, 15.88], [-4.35, 3.07, 15.88], [-2.17, 3.07, 18.05], [-4.35, 4.61, 18.05], [2.17, 6.15, 18.05], [0.0, 6.15, 20.23], [2.17, 7.69, 20.23], [0.0, 9.22, 20.23], [-2.17, 3.07, 22.4], [-4.35, 4.61, 22.4], [2.17, 6.15, 22.4], [-0.01, 6.15, 24.58], [-2.18, 1.55, 24.56], [-0.02, 9.22, 24.57], [-2.18, 3.09, 26.72], [-4.34, 4.59, 26.75], [2.18, 6.14, 26.69], [0.11, 6.21, 28.96], [2.18, 7.63, 28.83], [-4.22, 3.11, 28.97], [-0.35, 4.92, 52.76], [-2.41, 4.01, 53.48], [-0.16, 7.12, 53.36], [-2.46, 1.77, 52.72], [-1.06, 7.76, 51.26], [1.05, 3.9, 51.13], [-1.11, 0.84, 51.09], [-3.24, 4.59, 51.22], [-2.17, 1.6, 49.14], [-0.07, 7.0, 49.16], [-2.21, 3.92, 49.17], [-0.01, 4.62, 49.08], [-3.23, 4.66, 47.18], [-1.12, 0.84, 47.13], [1.07, 3.9, 47.13], [-1.09, 7.7, 47.09], [0.03, 4.65, 45.17], [-2.21, 3.9, 45.12], [-0.03, 6.96, 45.13], [-2.18, 1.54, 45.08], [-1.06, 7.72, 43.16], [1.04, 3.89, 43.11], [-1.12, 0.8, 43.12], [-3.28, 4.61, 43.07], [-2.16, 1.56, 41.15], [-0.05, 6.96, 41.1], [-2.21, 3.87, 41.11], [-0.02, 4.6, 41.06], [-3.25, 4.63, 39.14], [-1.14, 0.8, 39.09], [1.04, 3.86, 39.1], [-1.11, 7.67, 39.05], [0.01, 4.62, 37.13], [-2.24, 3.87, 37.09], [-0.05, 6.93, 37.09], [2.14, 7.66, 37.04], [-1.11, 7.76, 35.2], [0.99, 3.95, 34.96], [3.26, 6.88, 35.12], [-3.35, 4.58, 35.08], [2.14, 7.6, 33.24], [-0.17, 7.07, 33.11], [-2.34, 3.75, 33.11], [-0.25, 4.69, 32.94], [-3.88, 4.38, 31.43], [-1.23, 0.94, 31.08], [0.73, 4.55, 30.79], [-1.24, 8.39, 31.36], [-4.69, 8.0, 52.76], [-6.76, 7.09, 53.48], [-4.5, 10.2, 53.36], [-6.81, 4.85, 52.72], [3.29, 4.68, 51.26], [-3.3, 6.97, 51.13], [-5.46, 3.91, 51.09], [-7.59, 7.66, 51.22], [-6.52, 4.68, 49.14], [-4.42, 10.07, 49.16], [-6.56, 6.99, 49.17], [-4.35, 7.7, 49.08], [1.12, 1.58, 47.18], [-5.47, 3.91, 47.13], [-3.28, 6.97, 47.13], [3.26, 4.62, 47.09], [-4.32, 7.73, 45.17], [-6.56, 6.98, 45.12], [-4.38, 10.04, 45.13], [-6.53, 4.61, 45.08], [3.29, 4.64, 43.16], [-3.31, 6.97, 43.11], [-5.47, 3.88, 43.12], [1.07, 1.53, 43.07], [-6.5, 4.64, 41.15], [-4.4, 10.04, 41.1], [-6.56, 6.95, 41.11], [-4.37, 7.67, 41.06], [1.1, 1.55, 39.14], [-5.49, 3.88, 39.09], [-3.3, 6.94, 39.1], [3.24, 4.59, 39.05], [-4.34, 7.7, 37.13], [-6.59, 6.95, 37.09], [-4.4, 10.01, 37.09], [-2.2, 10.73, 37.04], [-5.38, 10.71, 35.07], [-3.34, 6.96, 35.06], [-5.56, 3.9, 35.05], [1.07, 1.56, 35.06], [-6.35, 4.6, 32.83], [-4.34, 10.01, 32.95], [-6.52, 6.93, 33.17], [-4.33, 7.63, 32.93], [1.22, 1.41, 31.15], [-6.57, 5.4, 30.15], [-3.24, 6.63, 31.08], [3.12, 4.61, 30.99]], "largest_force_eV_per_A": 0.038}, "notes_on_the_results": {"warnings": ["The slab of NbRuSb carries a field, by which its levels are put 0.20 eV lower at the interface than in its middle. The values are less sure for that.", "Alone, the slab of NbRuSb has states deep in its gap, as a face that isn't fully reconstructed does. Its bare levels, the dipole and the work may therefore be far from a real surface's, and so may the line-up where the crystals hardly bond.", "The joined cell has next to no gap in r²SCAN, so the offsets depend on how the states there are filled.", "The joined cell has rearranged, moving an atom of As in Ga₂AsP by 2.1 Å, and another search could end elsewhere."]}, "run_times": ["structure search with the learned potential PET-MAD and D3 (195 atoms): 481 s on 16 vCPUs (AMD EPYC).", "r²SCAN+rVV10 potentials and edges of a bulk crystal in our DFT code, 2 runs (3 to 4 atoms): 7 s each on 16 vCPUs (Intel Xeon).", "HSE06 band edges of a bulk crystal in our DFT code, 2 runs (3 to 4 atoms): 6 to 9 s each on 16 vCPUs (AMD EPYC).", "r²SCAN+rVV10 relaxation of a slab in our DFT code, 3 runs (96 to 195 atoms): 86 to 946 s each on 16 vCPUs (AMD EPYC, Intel Xeon).", "r²SCAN+rVV10 single point of a slab in our DFT code, 3 runs (96 to 195 atoms): 56 to 737 s each on 16 vCPUs (AMD EPYC, Intel Xeon)."]}